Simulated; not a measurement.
{"formula": "Y2MnC2", "space_group": "Pnma", "property": "magnetocrystalline anisotropy and orbital moments", "method": {"name": "r²SCAN with spin–orbit coupling, in the projected form, by second variation, summed by tetrahedra, without the spins' canting", "program": "dft", "known_error": "On 20 ferromagnetic metals in our tests, given their measured structures and orders, it had the measured easy direction for 16 and the anisotropy constant within a factor of two for 10, but another order can reverse its sign. r²SCAN has no unique form for spins that can tilt. On 60 random magnets with small cells, in the DFT code but with smearing, older PAW data and coarser k-meshes, the spin–orbit part in its multicollinear form, which we trust less, differed from the projected form's by a median of 21%, and had the other sign for 6."}, "notes": ["The anisotropy is for 0 K, and includes the dipolar energy. We haven't tested the orbital moments against measurements.", "An element's sites are numbered as they come in the structure.", "The remaining notes are on the crystal's structure and ground state.", "r²SCAN can give a metal moments that are too large, or that the real one lacks, and can choose the wrong order."], "values": {"anisotropy_constant_MJ_per_m3": 0.057, "anisotropy_energy_meV_per_magnetic_atom": 0.028, "easy_axis": "b", "hard_axis": "c", "direction_is_clear_of_the_k_point_error": false, "orbital_moments_μB": {"spins along b": {"Y2": -0.002, "Mn": -0.004}, "spins along a": {"Y2": -0.003, "Mn": 0.007}}}, "structure": {"cell": {"a": 6.333, "b": 5.039, "c": 9.783}, "sites": [["Y", "4c", 0.0299, 0.25, 0.217], ["Y", "4c", 0.1844, 0.25, 0.5559], ["Mn", "4c", 0.2293, 0.25, 0.8561], ["C", "4c", 0.3044, 0.25, 0.033], ["C", "4c", 0.4638, 0.25, 0.7399]], "relaxed_in": "r²SCAN", "starting_structure": "a guess, made by putting other elements into another crystal's structure, and relaxing or resizing it with learned potentials"}, "ground_state": {"method": "r²SCAN", "program": "dft", "energy_above_hull_meV_per_atom": 24, "magnetic_order": "antiferromagnetic"}, "notes_on_the_results": {"notes": ["In the calculated order, spins are opposed in all of the Mn–Mn pairs at 3.79 Å and in all at 4.77 Å. The real crystal's pattern can be another.", "Spin–orbit coupling is added to the collinear state by second variation. In r²SCAN the spin moments within atomic spheres are Mn ±1.13, C1 ±0.08 μB.", "The easiest direction comes out as b. Spins along a cost 0.0280 meV per magnetic atom more, and along c, the hardest, 0.0478. The barrier between the first two is K = 0.057 MJ/m³, to within about 0.043 from the k-points and how they are summed. K is too near its error, so which direction is easier isn't settled.", "In meV per magnetic atom, the energy along a less that along b is made of +0.0288 from spin–orbit coupling in second variation with smearing, −0.0002 from removing the smearing and −0.0006 from the dipolar fields between the atoms (without a sample's shape). Half the change in each element's spin–orbit energy is Y +0.0261, Mn +0.0042, C −0.0005. That splits what two elements cause together equally between them, and would add up to the first part if second order were exact.", "Orbital moments are means over a site's atoms, projected on orthogonalised (Löwdin) atomic orbitals, in second variation, and positive where parallel to the atom's spin.", "The dipolar part is summed over the spin density of the run without spin–orbit coupling. It leaves out each atom's field on itself, taking an atom to be all the points that lie nearest to it. With touching spheres as the atoms, it would be +0.0025 meV per magnetic atom, in place of −0.0006.", "In its projected form, r²SCAN sees the spin density only along the direction that is being tested, so a tilt of the spins away from that direction has no exchange field. Symmetry lets the spins cant when they lie along some of these directions. The projected form leaves out the energy of that canting, which can exceed the whole anisotropy, and reverse its sign.", "The finest k-mesh has 960 points. The directions' energies are summed on it by tetrahedra, which have no smearing but converge more slowly with the k-mesh. The density, the spin and orbital moments and the elements' shares have a Gaussian smearing of 0.1 eV. The PAW data and the cutoff, of 528 eV, are the defaults of the DFT code."]}, "run_times": {"this_property": ["r²SCAN single point (20 atoms, 120 k-points, spin-polarised): 56 s on 8 vCPUs (Intel Xeon).", "NumPy and SciPy, dipolar sum over the spin density: 10 s on 8 vCPUs (Intel Xeon).", "r²SCAN single point with force-theorem magnetic anisotropy, continued from the converged state (20 atoms, 120 k-points, 960-point k-mesh for the non-self-consistent bands, spin-polarised): 7.0 min on 8 vCPUs (Intel Xeon).", "Together these used 65 vCPU-minutes."]}}